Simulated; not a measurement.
{"series": "O replaced by 2 Br (1/6 for each (1×1) cell), on bare (110) faces of the class: oxide", "what_changes": "the material, and with it the slab's cell and thickness", "about": "These values are gathered from the members' own records, and the series may have further members that aren't given here. A pair of members is compared in the methods that have both. The methods disagree on it if two put it in opposite orders, each by more than any stated margin, and it's otherwise too close to tell if one is within that margin. Signs are counted likewise. A percentage is null where the mean size is within the margin. Agreement between methods doesn't show that they're right.", "quantities": [{"quantity": "the mean energy of O(surface) + 2 HBr(g) → 2 Br(surface) + H₂O(g), in eV", "methods_and_checks": ["r²SCAN+rVV10, on the lowest structures that a search on learned potentials and DFT's relaxations found. A mean or a change counts from the starting surface. RPBE, rev-vdW-DF2 and HSE06 are single points on the r²SCAN+rVV10 structures and lattice, and of those only rev-vdW-DF2 has dispersion. The cell keeps the untreated lattice, so a modified layer can be strained. Energies have no zero-point, thermal or spin–orbit terms, and none is a barrier. These values haven't been checked against measurements."], "members": [{"member": "bare rutile GeO₂(110), at 0.9 per nm²", "note": "The added atoms lie on the surface, and break none of its back bonds.", "r²SCAN+rVV10": -1.32, "RPBE": -0.45, "rev-vdW-DF2": -1.16, "HSE06": -0.94}, {"member": "bare rutile SnO₂(110), at 0.8 per nm²", "note": "The added atoms lie on the surface, and break none of its back bonds.", "r²SCAN+rVV10": -2.54, "RPBE": -1.53, "rev-vdW-DF2": -2.22, "HSE06": -2.19}, {"member": "bare rutile TiO₂(110), at 0.9 per nm²", "note": "Back bonds broken in the cell, besides those of the atoms that were exchanged: 1. Added atoms that lie beneath a neighbour: 0.", "r²SCAN+rVV10": -1.35, "RPBE": -0.5, "rev-vdW-DF2": -1.15, "HSE06": -0.98}], "agreement": {"margin": 0.03, "all methods": {"on_each_member's_sign": {"agree": 3, "disagree": 0}, "on_each_pair's_order": {"agree": 2, "disagree": 0, "too_close_to_tell": 1}}, "RPBE against r²SCAN+rVV10": {"on_each_member's_sign": {"agree": 3, "disagree": 0}, "on_each_pair's_order": {"agree": 2, "disagree": 0, "too_close_to_tell": 1}, "mean_difference": 0.91, "mean_absolute_difference_as_percent_of_the_mean_size": 52.4, "mean_absolute_difference_in_changes_between_members_as_percent_of_their_mean_size": 13.1}, "rev-vdW-DF2 against r²SCAN+rVV10": {"on_each_member's_sign": {"agree": 3, "disagree": 0}, "on_each_pair's_order": {"agree": 2, "disagree": 0, "too_close_to_tell": 1}, "mean_difference": 0.227, "mean_absolute_difference_as_percent_of_the_mean_size": 13.1, "mean_absolute_difference_in_changes_between_members_as_percent_of_their_mean_size": 13.1}, "HSE06 against r²SCAN+rVV10": {"on_each_member's_sign": {"agree": 3, "disagree": 0}, "on_each_pair's_order": {"agree": 2, "disagree": 0, "too_close_to_tell": 1}, "mean_difference": 0.367, "mean_absolute_difference_as_percent_of_the_mean_size": 21.1, "mean_absolute_difference_in_changes_between_members_as_percent_of_their_mean_size": 2.5}}}, {"quantity": "the rise of the vacuum level over the slab's inside, in eV", "methods_and_checks": [{"for": ["bare rutile GeO₂(110), at 0.9 per nm²", "bare rutile SnO₂(110), at 0.8 per nm²"], "about": "r²SCAN+rVV10, on the lowest structures that a search on learned potentials and DFT's relaxations found. A mean or a change counts from the starting surface. RPBE, rev-vdW-DF2 and HSE06 are single points on the r²SCAN+rVV10 structures and lattice, and of those only rev-vdW-DF2 has dispersion. The cell keeps the untreated lattice, so a modified layer can be strained. Energies have no zero-point, thermal or spin–orbit terms, and none is a barrier. These values haven't been checked against measurements."}, {"for": ["bare rutile TiO₂(110), at 0.9 per nm²"], "about": "r²SCAN+rVV10, on the lowest structures that a search on learned potentials and DFT's relaxations found. A mean or a change counts from the starting surface. RPBE, rev-vdW-DF2 and HSE06 are single points on the r²SCAN+rVV10 structures and lattice, and of those only rev-vdW-DF2 has dispersion. The cell keeps the untreated lattice, so a modified layer can be strained. Energies have no zero-point, thermal or spin–orbit terms, and none is a barrier. These values haven't been checked against measurements. A rebuilt layer's shift of levels depends on the structure that its search ended in, which all the methods share. In 76 such layers a second search moved it by a mean 22% (0.24 eV) in r²SCAN+rVV10, and by up to 2 eV, with a change of sign. It moved 78 plain overlayers' shifts by a mean 4%, and seven of those by 0.05 to 0.5 eV."}], "members": [{"member": "bare rutile GeO₂(110), at 0.9 per nm²", "r²SCAN+rVV10": -0.07, "RPBE": -0.05, "rev-vdW-DF2": -0.11, "HSE06": -0.08}, {"member": "bare rutile SnO₂(110), at 0.8 per nm²", "r²SCAN+rVV10": 0.07, "RPBE": 0.09, "rev-vdW-DF2": 0.04, "HSE06": 0.06}, {"member": "bare rutile TiO₂(110), at 0.9 per nm²", "r²SCAN+rVV10": 0.39, "RPBE": 0.4, "rev-vdW-DF2": 0.33, "HSE06": 0.39}], "agreement": {"margin": 0.03, "all methods": {"on_each_member's_sign": {"agree": 3, "disagree": 0}, "on_each_pair's_order": {"agree": 3, "disagree": 0}}, "RPBE against r²SCAN+rVV10": {"on_each_member's_sign": {"agree": 3, "disagree": 0}, "on_each_pair's_order": {"agree": 3, "disagree": 0}, "mean_difference": 0.0167, "mean_absolute_difference_as_percent_of_the_mean_size": 9.4, "mean_absolute_difference_in_changes_between_members_as_percent_of_their_mean_size": 2.2}, "rev-vdW-DF2 against r²SCAN+rVV10": {"on_each_member's_sign": {"agree": 3, "disagree": 0}, "on_each_pair's_order": {"agree": 3, "disagree": 0}, "mean_difference": -0.0433, "mean_absolute_difference_as_percent_of_the_mean_size": 24.5, "mean_absolute_difference_in_changes_between_members_as_percent_of_their_mean_size": 6.5}, "HSE06 against r²SCAN+rVV10": {"on_each_member's_sign": {"agree": 3, "disagree": 0}, "on_each_pair's_order": {"agree": 3, "disagree": 0}, "mean_difference": -0.00667, "mean_absolute_difference_as_percent_of_the_mean_size": 3.8, "mean_absolute_difference_in_changes_between_members_as_percent_of_their_mean_size": 2.2}}}]}